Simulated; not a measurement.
{"series": "The (111) films of ScAl (CsCl type) with both faces ending in Al", "what_changes": "the thickness", "about": "These values are gathered from the members' own records, and the series may have further members that aren't given here. A pair of members is compared in the methods that have both. The methods disagree on it if two put it in opposite orders, each by more than any stated margin, and it's otherwise too close to tell if one is within that margin. Signs are counted likewise. A percentage is null where the mean size is within the margin. Agreement between methods doesn't show that they're right.", "quantities": [{"quantity": "the ballistic conductance per area along [10-1], in 1/(fΩ m²)", "methods_and_checks": ["Plane-wave DFT in VASP, for perfect, free-standing cuts through the crystal, relaxed in r²SCAN in their shortest repeat, and scaled to each other method's lattice. Sizes are nominal. The ballistic conductance counts the open channels at 300 K, and isn't a resistivity. It hasn't been checked against measurements."], "members": [{"member": "0.49 nm, of Al3Sc2", "note": "An atom moved by 0.8 Å from the ideal cut, so this has partly rebuilt itself, and may no longer have the named faces or the crystal's packing. It has moments in r²SCAN, unlike the bulk in these runs. r²SCAN tends to overestimate a metal's moments, so they may be too large or spurious. The methods differ by over half on the largest moment, which is part of their spread.", "r²SCAN": 0.421, "PBEsol": 0.555, "RPBE": 0.554}, {"member": "0.68 nm, of Al4Sc3", "r²SCAN": 0.357, "PBEsol": 0.402, "RPBE": 0.357}, {"member": "1.07 nm, of Al6Sc5", "r²SCAN": 0.351, "PBEsol": 0.353, "RPBE": 0.349}, {"member": "1.85 nm, of Al10Sc9", "r²SCAN": 0.25, "PBEsol": 0.242, "RPBE": 0.242}, {"member": "3.02 nm, of Al16Sc15", "r²SCAN": 0.243, "PBEsol": 0.246, "RPBE": 0.248}], "agreement": {"margin": 0.01, "all methods": {"on_each_member's_sign": {"agree": 5, "disagree": 0}, "on_each_pair's_order": {"agree": 8, "disagree": 0, "too_close_to_tell": 2}}, "PBEsol against r²SCAN": {"on_each_member's_sign": {"agree": 5, "disagree": 0}, "on_each_pair's_order": {"agree": 8, "disagree": 0, "too_close_to_tell": 2}, "mean_difference": 0.0352, "mean_absolute_difference_as_percent_of_the_mean_size": 11.8, "mean_absolute_difference_in_changes_between_members_as_percent_of_their_mean_size": 70.6}, "RPBE against r²SCAN": {"on_each_member's_sign": {"agree": 5, "disagree": 0}, "on_each_pair's_order": {"agree": 8, "disagree": 0, "too_close_to_tell": 2}, "mean_difference": 0.0256, "mean_absolute_difference_as_percent_of_the_mean_size": 9.1, "mean_absolute_difference_in_changes_between_members_as_percent_of_their_mean_size": 62.4}}}, {"quantity": "the ballistic conductance per area along [1-21], in 1/(fΩ m²)", "methods_and_checks": ["Plane-wave DFT in VASP, for perfect, free-standing cuts through the crystal, relaxed in r²SCAN in their shortest repeat, and scaled to each other method's lattice. Sizes are nominal. The ballistic conductance counts the open channels at 300 K, and isn't a resistivity. It hasn't been checked against measurements."], "members": [{"member": "0.49 nm, of Al3Sc2", "note": "An atom moved by 0.8 Å from the ideal cut, so this has partly rebuilt itself, and may no longer have the named faces or the crystal's packing. It has moments in r²SCAN, unlike the bulk in these runs. r²SCAN tends to overestimate a metal's moments, so they may be too large or spurious. The methods differ by over half on the largest moment, which is part of their spread.", "r²SCAN": 0.428, "PBEsol": 0.558, "RPBE": 0.561}, {"member": "0.68 nm, of Al4Sc3", "r²SCAN": 0.361, "PBEsol": 0.401, "RPBE": 0.36}, {"member": "1.07 nm, of Al6Sc5", "r²SCAN": 0.344, "PBEsol": 0.347, "RPBE": 0.343}, {"member": "1.85 nm, of Al10Sc9", "r²SCAN": 0.247, "PBEsol": 0.239, "RPBE": 0.239}, {"member": "3.02 nm, of Al16Sc15", "r²SCAN": 0.239, "PBEsol": 0.241, "RPBE": 0.244}], "agreement": {"margin": 0.01, "all methods": {"on_each_member's_sign": {"agree": 5, "disagree": 0}, "on_each_pair's_order": {"agree": 9, "disagree": 0, "too_close_to_tell": 1}}, "PBEsol against r²SCAN": {"on_each_member's_sign": {"agree": 5, "disagree": 0}, "on_each_pair's_order": {"agree": 9, "disagree": 0, "too_close_to_tell": 1}, "mean_difference": 0.0334, "mean_absolute_difference_as_percent_of_the_mean_size": 11.3, "mean_absolute_difference_in_changes_between_members_as_percent_of_their_mean_size": 63.8}, "RPBE against r²SCAN": {"on_each_member's_sign": {"agree": 5, "disagree": 0}, "on_each_pair's_order": {"agree": 9, "disagree": 0, "too_close_to_tell": 1}, "mean_difference": 0.0256, "mean_absolute_difference_as_percent_of_the_mean_size": 9.1, "mean_absolute_difference_in_changes_between_members_as_percent_of_their_mean_size": 58.5}}}, {"quantity": "the excess energy over the bulk and any surplus element, for the nominal surface, as a mean of both faces, in J/m²", "methods_and_checks": ["Plane-wave DFT in VASP, for perfect, free-standing cuts through the crystal, relaxed in r²SCAN in their shortest repeat, and scaled to each other method's lattice. Sizes are nominal. The ballistic conductance counts the open channels at 300 K, and isn't a resistivity. It hasn't been checked against measurements."], "members": [{"member": "0.49 nm, of Al3Sc2", "note": "An atom moved by 0.8 Å from the ideal cut, so this has partly rebuilt itself, and may no longer have the named faces or the crystal's packing. It has moments in r²SCAN, unlike the bulk in these runs. r²SCAN tends to overestimate a metal's moments, so they may be too large or spurious. The methods differ by over half on the largest moment, which is part of their spread.", "r²SCAN": 1.63, "PBEsol": 1.68, "RPBE": 1.41}, {"member": "0.68 nm, of Al4Sc3", "r²SCAN": 1.59, "PBEsol": 1.66, "RPBE": 1.35}, {"member": "1.07 nm, of Al6Sc5", "r²SCAN": 1.58, "PBEsol": 1.64, "RPBE": 1.34}, {"member": "1.85 nm, of Al10Sc9", "r²SCAN": 1.58, "PBEsol": 1.65, "RPBE": 1.34}, {"member": "3.02 nm, of Al16Sc15", "r²SCAN": 1.58, "PBEsol": 1.64, "RPBE": 1.34}], "agreement": {"margin": 0.03, "all methods": {"on_each_member's_sign": {"agree": 5, "disagree": 0}, "on_each_pair's_order": {"agree": 2, "disagree": 0, "too_close_to_tell": 8}}, "PBEsol against r²SCAN": {"on_each_member's_sign": {"agree": 5, "disagree": 0}, "on_each_pair's_order": {"agree": 2, "disagree": 0, "too_close_to_tell": 8}, "mean_difference": 0.062, "mean_absolute_difference_as_percent_of_the_mean_size": 3.9, "mean_absolute_difference_in_changes_between_members_as_percent_of_their_mean_size": null}, "RPBE against r²SCAN": {"on_each_member's_sign": {"agree": 5, "disagree": 0}, "on_each_pair's_order": {"agree": 4, "disagree": 0, "too_close_to_tell": 6}, "mean_difference": -0.236, "mean_absolute_difference_as_percent_of_the_mean_size": 14.8, "mean_absolute_difference_in_changes_between_members_as_percent_of_their_mean_size": null}}}]}